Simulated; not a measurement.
{"series": "Adsorption of compounds of Al on Si(100)-(2×1), with one Br on each dimer atom", "what_changes": "the ligands", "about": "These values are gathered from the members' own records, and the series may have further members that aren't given here. A pair of members is compared in the methods that have both. The methods disagree on it if two put it in opposite orders, each by more than any stated margin, and it's otherwise too close to tell if one is within that margin. Signs are counted likewise. A percentage is null where the mean size is within the margin. Agreement between methods doesn't show that they're right.", "quantities": [{"quantity": "adsorption energy, in eV", "methods_and_checks": ["Plane-wave PAW DFT, with one adsorbate in a periodic slab's cell. A learned potential proposed the poses, r²SCAN+rVV10 relaxed the best, and the other functionals took its lowest structure, which they relaxed again on metals and left as it was elsewhere, so another form may be lower in them. Each value is for the lowest structure found in which the adsorbate stays whole, counted from the clean slab and the free adsorbate, and is negative for binding. A member that reacted in every start, or in effect in its lowest structure, is missing. Reactions weren't searched for and no barrier was calculated, so a member with no remark on a lower product may be only metastable too. Members can also differ in their cell, as each one's coverage shows, and unlike surfaces in their slab's thickness and in how fully they're ended."], "members": [{"member": "AlCl3", "note": "0.8 per nm²; Al bonded to the surface's Br at 2.71 Å; counted from the monomer, though its vapour can be largely dimers; its class is unchecked against measurements", "r²SCAN+rVV10": -0.53, "rev-vdW-DF2": -0.46, "RPBE-D3": -0.41, "HSE06-D3": -0.64, "ωB97M-V": -0.55}, {"member": "AlMe2Cl", "note": "0.8 per nm²; Al partly bonded to the surface's Br at 3.01 Å; counted from the monomer, though its vapour can be largely dimers; the search also met a lower product of a reaction, at -1.33 eV in r²SCAN+rVV10; its class is unchecked against measurements", "r²SCAN+rVV10": -0.46, "rev-vdW-DF2": -0.4, "RPBE-D3": -0.38, "HSE06-D3": -0.52, "ωB97M-V": -0.49}, {"member": "AlMe3", "note": "0.8 per nm²; Al partly bonded to the surface's Br at 3.06 Å; counted from the monomer, though its vapour can be largely dimers; the search also met a lower product of a reaction, at -1.48 eV in r²SCAN+rVV10; its class is unchecked against measurements", "r²SCAN+rVV10": -0.44, "rev-vdW-DF2": -0.38, "RPBE-D3": -0.38, "HSE06-D3": -0.5, "ωB97M-V": -0.48}], "agreement": {"margin": 0.05, "all methods": {"on_each_member's_sign": {"agree": 3, "disagree": 0}, "on_each_pair's_order": {"agree": 0, "disagree": 0, "too_close_to_tell": 3}}, "rev-vdW-DF2 against r²SCAN+rVV10": {"on_each_member's_sign": {"agree": 3, "disagree": 0}, "on_each_pair's_order": {"agree": 2, "disagree": 0, "too_close_to_tell": 1}, "mean_difference": 0.0633, "mean_absolute_difference_as_percent_of_the_mean_size": 13.3, "mean_absolute_difference_in_changes_between_members_as_percent_of_their_mean_size": 11.1}, "RPBE-D3 against r²SCAN+rVV10": {"on_each_member's_sign": {"agree": 3, "disagree": 0}, "on_each_pair's_order": {"agree": 0, "disagree": 0, "too_close_to_tell": 3}, "mean_difference": 0.0867, "mean_absolute_difference_as_percent_of_the_mean_size": 18.2, "mean_absolute_difference_in_changes_between_members_as_percent_of_their_mean_size": 66.7}, "HSE06-D3 against r²SCAN+rVV10": {"on_each_member's_sign": {"agree": 3, "disagree": 0}, "on_each_pair's_order": {"agree": 2, "disagree": 0, "too_close_to_tell": 1}, "mean_difference": -0.0767, "mean_absolute_difference_as_percent_of_the_mean_size": 16.1, "mean_absolute_difference_in_changes_between_members_as_percent_of_their_mean_size": 55.6}, "ωB97M-V against r²SCAN+rVV10": {"on_each_member's_sign": {"agree": 3, "disagree": 0}, "on_each_pair's_order": {"agree": 2, "disagree": 0, "too_close_to_tell": 1}, "mean_difference": -0.03, "mean_absolute_difference_as_percent_of_the_mean_size": 6.3, "mean_absolute_difference_in_changes_between_members_as_percent_of_their_mean_size": 22.2}}}]}